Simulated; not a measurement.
{"material": "amorphous Ge₃₀Sb₁₉Si₉Se₄₂", "family": "chalcogenide glasses", "design": {"Ge": 30, "As": 0, "Sb": 19, "Si": 9, "Ga": 0, "chalcogens": {"Se": 100}}, "nominal_atomic_percent": {"Ge": 30, "Sb": 19, "Si": 9, "Se": 42.0}, "method": "One small cell of this glass, which a learned potential quenched from the melt. r²SCAN-D3 in the DFT code relaxed the atoms without spin, in a cell whose volume the potential had set, and HSE06 was run on the result. A gap lies between a cell's highest filled and lowest empty levels at Γ. The gap without tail states leaves about four orbitals per hundred atoms out of each band. The formation energy is from the elements' crystals, with no correction. The quench is many orders of magnitude faster than any real melt's, and the glass has no hydrogen or pores, so a deposited film may be denser or lighter. This composition may crystallise or unmix when it is really melted. In tests r²SCAN-D3 lowered the potential's resting cells by 20 to 75 meV/atom, so the potential's structures are approximate.", "check_against_measurements": "None of these values has been checked against measurements.", "atoms_in_the_cell": {"Ge": 24, "Sb": 16, "Se": 34, "Si": 7}, "shows_crystalline_order": false, "formation_energy_ev_per_atom": -0.114, "r2scan_gap_ev": 0.285, "r2scan_gap_without_tail_states_ev": 1.273, "hse06_gap_ev": 0.459, "hse06_gap_without_tail_states_ev": 1.581, "relaxation": {"converged": true, "steps": 14, "energy_change_ev": -2.121, "largest_force_left_ev_per_angstrom": 0.059}, "structure_from_the_learned_potential": {"cubic_cell_side_angstrom": 13.315, "positions_angstrom": {"Ge": [[12.79, 4.234, 7.546], [4.423, 3.768, 9.584], [2.957, 8.846, 6.592], [1.882, 1.928, 1.79], [12.28, 0.152, 7.919], [12.178, 5.089, 11.252], [2.303, 4.822, 10.327], [2.473, 1.625, 7.541], [8.653, 1.813, 3.009], [10.099, 0.427, 9.265], [2.341, 8.422, 2.992], [5.162, 0.786, 0.847], [11.447, 9.842, 12.929], [10.865, 7.263, 8.671], [1.188, 5.882, 8.344], [10.409, 4.092, 12.835], [0.287, 2.17, 8.515], [2.822, 6.33, 6.564], [9.589, 8.311, 6.842], [7.127, 8.106, 6.496], [0.085, 6.445, 12.973], [11.118, 8.296, 1.802], [3.272, 7.974, 0.67], [10.591, 4.801, 8.465]], "Sb": [[5.812, 3.857, 12.154], [5.959, 1.933, 3.133], [3.063, 4.392, 2.52], [7.339, 10.824, 13.186], [3.619, 8.844, 11.43], [4.967, 4.802, 7.078], [5.941, 4.488, 1.818], [6.302, 12.226, 10.877], [3.608, 11.639, 11.873], [0.538, 2.949, 11.04], [4.826, 11.443, 1.14], [6.281, 10.523, 5.706], [1.474, 6.168, 4.228], [6.377, 8.357, 12.07], [2.59, 5.511, 13.161], [0.067, 8.207, 9.049]], "Se": [[9.512, 1.262, 5.185], [9.591, 0.405, 1.287], [2.06, 12.919, 6.283], [8.831, 7.508, 1.386], [9.845, 8.288, 10.623], [0.263, 8.788, 12.419], [3.155, 1.689, 13.064], [12.317, 13.018, 3.763], [2.446, 12.97, 2.732], [3.304, 2.931, 5.769], [6.913, 6.829, 4.462], [12.335, 6.176, 1.785], [12.808, 2.488, 1.259], [10.568, 1.998, 11.276], [7.691, 10.394, 3.507], [6.858, 10.016, 9.352], [12.521, 3.638, 5.215], [9.732, 11.97, 10.902], [9.15, 4.818, 6.516], [0.526, 9.587, 6.735], [3.886, 9.698, 4.52], [10.492, 8.119, 4.554], [6.049, 7.009, 8.295], [3.625, 10.381, 8.377], [8.115, 1.803, 8.806], [6.782, 1.444, 12.497], [5.589, 7.634, 1.212], [9.578, 4.018, 2.962], [0.299, 12.136, 9.539], [12.924, 12.244, 0.322], [8.247, 4.818, 11.396], [10.011, 10.597, 7.491], [4.094, 1.391, 9.266], [0.323, 9.747, 3.106]], "Si": [[0.475, 11.901, 2.442], [11.824, 0.485, 1.694], [9.133, 10.21, 9.567], [9.314, 3.369, 9.93], [8.446, 8.223, 3.507], [10.235, 3.419, 5.067], [1.621, 11.362, 7.87]]}}, "structure_relaxed_by_dft": {"cubic_cell_side_angstrom": 13.315, "positions_angstrom": {"Ge": [[12.654, 4.112, 7.657], [4.746, 3.83, 9.595], [3.049, 8.516, 6.631], [1.845, 1.68, 2.307], [12.297, 0.072, 7.882], [12.24, 5.308, 10.987], [2.408, 4.639, 10.089], [2.292, 1.674, 7.695], [8.539, 1.773, 3.189], [10.411, 0.615, 9.554], [2.927, 8.361, 2.885], [5.143, 0.712, 1.037], [11.44, 9.891, 12.951], [10.923, 7.265, 8.592], [1.144, 5.728, 8.197], [10.784, 4.474, 12.992], [0.117, 2.102, 8.788], [2.811, 5.381, 6.376], [9.607, 8.379, 6.779], [7.108, 8.209, 6.419], [0.126, 6.564, 12.716], [11.167, 8.397, 1.767], [3.623, 8.089, 0.346], [10.482, 4.84, 8.558]], "Sb": [[5.778, 4.128, 12.697], [5.842, 1.744, 3.411], [2.838, 4.342, 2.173], [7.32, 10.92, 12.958], [3.571, 9.236, 11.164], [5.286, 4.842, 7.082], [5.714, 4.379, 2.35], [6.264, 12.608, 10.846], [3.532, 12.018, 11.762], [0.555, 3.092, 11.229], [4.803, 11.342, 0.915], [6.264, 10.645, 5.674], [1.757, 6.234, 4.057], [6.43, 8.657, 11.426], [2.661, 5.681, 12.779], [0.154, 8.114, 8.958]], "Se": [[9.48, 1.273, 5.323], [9.466, 0.412, 1.417], [1.968, 12.969, 6.317], [8.884, 7.617, 1.411], [9.743, 8.384, 10.376], [0.29, 8.99, 12.416], [3.156, 1.761, 0.138], [12.051, 12.309, 3.878], [2.339, 12.552, 2.769], [2.76, 2.988, 5.744], [6.771, 6.949, 4.401], [12.167, 6.184, 1.439], [12.761, 2.165, 1.755], [10.673, 2.008, 11.585], [7.666, 10.511, 3.503], [6.97, 10.506, 9.06], [12.335, 3.836, 5.286], [9.917, 11.942, 10.917], [8.929, 4.786, 6.689], [0.585, 9.467, 6.585], [3.825, 9.955, 4.661], [10.4, 8.029, 4.509], [5.885, 7.174, 8.151], [3.606, 10.337, 8.29], [8.342, 1.848, 9.002], [6.675, 1.538, 12.703], [5.883, 7.261, 0.392], [9.372, 4.019, 3.077], [0.223, 11.839, 9.485], [12.736, 12.054, 0.445], [8.392, 4.933, 11.728], [10.131, 10.699, 7.296], [4.246, 1.506, 9.045], [0.63, 9.285, 2.964]], "Si": [[0.403, 11.484, 2.543], [11.653, 0.207, 1.98], [9.233, 10.412, 9.368], [9.402, 3.426, 10.275], [8.342, 8.299, 3.483], [10.083, 3.508, 5.207], [1.56, 11.277, 7.774]]}}, "run_times": ["a learned potential's quench at 0.5 K/ps in LAMMPS, 4 melts to a run, 4 runs (400 atoms): 5,969 to 9,394 s each on 4 vCPUs (AMD EPYC).", "a learned potential's quench of 6 small cells in LAMMPS (81 atoms): 335 s on 4 vCPUs (AMD EPYC).", "r²SCAN-D3 relaxation, 6 runs (78 to 84 atoms): 112 to 411 s each on 16 vCPUs (AMD EPYC, Intel Xeon).", "r²SCAN-D3 single point, 6 runs (78 to 84 atoms): 11 to 18 s each on 16 vCPUs (AMD EPYC).", "HSE06 single point, 6 runs (78 to 84 atoms): 24 to 44 s each on 16 vCPUs (AMD EPYC)."]}